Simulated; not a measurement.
{"title": "Ordered monolayers of R–Si(OH)₃ (R = octyl) on hydroxylated α-Al₂O₃(1-102), with 4.1 terminal OH and 4.1 bridging OH per nm²", "method": "Plane-wave PAW DFT in VASP 6.6.1, at 0 K with no vibrations. rev-vdW-DF2 relaxed the structures, and r²SCAN+rVV10, optB88-vdW and BEEF-vdW are single points on those. The three vdW-DFs use VASP's recommended PAW datasets at 500 eV, and r²SCAN+rVV10 harder ones at 600 eV. The single points have real-space projectors, a dipole correction and on a metal a finer mesh of k-points than the relaxations. Smearing is Gaussian, of 0.15 eV on a metal and otherwise 0.03, and energies are extrapolated to none. At each density, rigid molecules with extended chains were packed from random starts, the learned potential PET-MAD-S with D3 relaxed and varied the best of those, and DFT relaxed the lowest few. The free molecule is the lowest of up to four conformers, with its chain extended.", "known_errors": "This kind of calculation missed our marks against measured monolayers, each of which was compared at its measured density, or else at the one with the lowest energy per molecule. For 33 layers the change of work function was off by 0.5 to 0.6 eV (69 to 87%, by the functional), mostly too negative, which is about as poor as guessing one value. Only 8 of those were measured from a clean face, and there rev-vdW-DF2 was off by 0.4 eV (56%). The tilts of 22 were off by 23° (109%), mostly too large. The thicknesses of 13 were off by 18%, and the densities of 18 by 19%, both mostly too small. The energies are unchecked. A second, harder search of 55 random layers found a packing over 0.1 eV lower for 3 of them, by up to 0.3 eV (16%). It moved their changes of work function, which depend strongly on the packing, by about 0.14 eV (12%) on average, and by up to 1.6 eV. Finer k-points moved 16 layers' energies by at most 0.02 eV (0.3% on average). The layer is a perfect crystal with at most three molecules in its cell, on a flat face. So small a cell can space the heads unevenly, which overstates a layer's crowding. A real layer has disordered chains, domains and pinholes, and may rebuild the face, as thiolates do on Cu, Ag and Au by binding adatoms. The search started from the stated form of the head, with acidic protons free to move, so another form may be lower. No barrier to forming the layer, or to its falling apart, was calculated. The energies leave out the entropy that a gas loses on binding, and any solvent, so they don't by themselves say which density forms. Its silanols aren't condensed with each other, as a real silane layer's partly are.", "face": {"name": "hydroxylated α-Al₂O₃(1-102), with 4.1 terminal OH and 4.1 bridging OH per nm²", "made": "The slab was cut from the bulk crystal, with 3 layers of five planes, of which the lowest is held. Water was split on it, at places that were sought with the learned potential PET-MAD and ranked in r²SCAN+rVV10. Its back has the same ending, which is held too. It keeps the lattice constants of r²SCAN+rVV10, and was relaxed again in each layer's own cell.", "known_error": "The values are for the face as it was prepared, unless a doubt says otherwise."}, "molecule": {"formula": "C₈H₂₀O₃Si", "smiles": "O[Si](O)(O)CCCCCCCC", "R": "octyl"}, "equation": "O–H* + R–Si(OH)₃ → O–Si(OH)₂R* + H₂O", "notation": "* marks what is on the face, and a negative energy is downhill from the clean face and the gas. A tilt is from the face's normal, and the thickness runs from the clean face's highest atom to each molecule's highest, both other than H, and is averaged over the cell's molecules. The change of work function is that of the vacuum level over the face, against that under the slab. It leaves out band bending.", "layers": [{"molecules_per_nm²": 4.11, "area_per_molecule_Å²": 24.3, "molecules_in_the_cell": 1, "k_points": "4×3", "energy_of_the_equation_per_molecule_eV": {"rev-vdW-DF2": -2.33, "r²SCAN+rVV10": -2.57, "optB88-vdW": -2.69, "BEEF-vdW": -1.75}, "energy_per_area_in_rev-vdW-DF2_eV_per_nm²": -9.6, "change_of_work_function_eV": {"rev-vdW-DF2": 0.9, "r²SCAN+rVV10": 0.98, "optB88-vdW": 0.91, "BEEF-vdW": 0.96}, "tilt_of_each_tail_degrees": [45], "thickness_Å": 8.9, "gauche_bonds_within_the_cell's_tails": 0, "each_molecule's_bonds_to_the_face_Å": ["Si–O 1.63, O–Al 1.79"], "packings_relaxed_with_the_potential": 80, "DFT's_other_packings_above_it_eV_per_molecule": [0.02, 0.08], "doubts": ["Some of these results are doubtful; see the notes after them."], "notes_on_the_results": {"doubts": ["Protons moved as it relaxed. In each cell the molecules have given 1 to the face, where by the equation they give none. The values are of the relaxed structure."]}}], "structure_of_one_layer": {"molecules_per_nm²": 4.11, "cell_Å": [[4.185, -2.254, 0.0], [2.429, 4.509, 0.0], [0.0, 0.0, 48.0]], "atoms_Å": ["O 5.00 2.26 1.74 held", "H 5.13 2.85 1.00 held", "O 2.41 2.91 3.03 held", "H 2.02 3.56 2.36 held", "O 1.94 0.26 3.12 held", "Al 4.30 2.91 3.25 held", "Al 1.01 1.69 3.58 held", "O 4.39 1.12 4.07 held", "O 3.64 -1.36 4.11 held", "Al 2.87 0.29 4.81 held", "Al 2.01 3.72 4.88 held", "O 3.81 3.58 5.22 held", "O 1.82 1.79 5.23 held", "O 3.48 -0.10 6.56", "O 5.50 1.72 6.57", "Al 4.41 3.18 6.92", "Al 5.29 -0.20 6.94", "O 1.23 0.35 7.66", "O 2.91 2.35 7.66", "Al 3.03 0.64 8.38", "Al 2.17 4.02 8.39", "O 2.84 -1.28 8.73", "O 4.85 0.54 8.74", "O 2.36 0.90 10.11", "O 2.75 3.59 10.10", "Al 2.14 -1.02 10.42", "Al 5.47 0.11 10.44", "O 4.71 1.80 11.22", "O 3.98 -0.71 11.19", "Al 3.26 0.92 11.99", "Al 6.45 2.10 12.00", "O 2.18 2.43 12.25", "O 1.70 -0.29 12.21", "H 1.97 -0.91 12.94", "O 6.04 2.58 13.66", "Si 6.50 3.87 14.56", "O 8.14 4.10 14.65", "O 6.04 5.21 13.72", "C 5.74 3.90 16.26", "C 6.10 5.19 17.02", "C 5.25 5.45 18.27", "C 5.51 6.82 18.88", "C 4.65 7.13 20.11", "C 4.90 8.52 20.68", "C 4.05 8.84 21.91", "C 4.33 10.23 22.47", "H 8.41 4.57 13.21", "H 4.73 5.73 14.52", "H 6.04 3.00 16.83", "H 4.64 3.82 16.15", "H 7.17 5.17 17.29", "H 5.99 6.06 16.35", "H 4.18 5.36 17.99", "H 5.43 4.65 19.02", "H 5.32 7.59 18.11", "H 6.58 6.91 19.14", "H 3.58 7.02 19.84", "H 4.85 6.37 20.89", "H 4.71 9.28 19.90", "H 5.98 8.62 20.94", "H 4.24 8.08 22.69", "H 2.98 8.75 21.65", "H 3.68 10.46 23.34", "H 4.15 11.01 21.71", "H 5.37 10.33 22.80"]}, "run_times": ["rev-vdW-DF2 relaxation of a molecule in VASP, with the learned potential PET-MAD-S choosing the steps (32 atoms): 605 s on 32 vCPUs (AMD EPYC).", "single points of a molecule in VASP, in rev-vdW-DF2, optB88-vdW, BEEF-vdW (32 atoms): 441 s on 32 vCPUs (AMD EPYC).", "single points of a molecule in VASP, in r²SCAN+rVV10 (32 atoms): 290 s on 32 vCPUs (AMD EPYC).", "rev-vdW-DF2 relaxation of a molecule in VASP, with the learned potential PET-MAD-S choosing the steps (3 atoms): 206 s on 8 vCPUs (AMD EPYC).", "single points of a molecule in VASP, in rev-vdW-DF2, optB88-vdW, BEEF-vdW (3 atoms): 410 s on 8 vCPUs (AMD EPYC).", "single points of a molecule in VASP, in r²SCAN+rVV10 (3 atoms): 295 s on 8 vCPUs (AMD EPYC).", "search over packings with the learned potential PET-MAD-S and D3 (65 atoms): 446 s on 16 vCPUs (AMD EPYC).", "rev-vdW-DF2 relaxation in VASP, with the learned potential PET-MAD-S choosing the steps, 3 runs (65 atoms): 329 to 492 s each on 32 vCPUs (AMD EPYC).", "rev-vdW-DF2 relaxation in VASP, with the learned potential PET-MAD-S choosing the steps, 2 runs (36 atoms): 341 to 662 s each on 16 vCPUs (AMD EPYC, Intel Xeon).", "single points in VASP, in rev-vdW-DF2, optB88-vdW, BEEF-vdW (65 atoms): 234 s on 32 vCPUs (AMD EPYC).", "single points in VASP, in r²SCAN+rVV10, 2 runs (36 to 65 atoms): 280 to 407 s each on 32 vCPUs (AMD EPYC, Intel Xeon).", "single points in VASP, in rev-vdW-DF2, with spin (65 atoms): 307 s on 32 vCPUs (AMD EPYC).", "single points in VASP, in rev-vdW-DF2, optB88-vdW, BEEF-vdW (36 atoms): 845 s on 16 vCPUs (Intel Xeon)."]}